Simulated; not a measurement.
{"formula": "La5Sn3O", "space_group": "P6_3/mcm", "property": "orbital make-up of the electronic states", "method": {"name": "r²SCAN, with Löwdin's projections of the states", "program": "our DFT code", "known_error": "In our tests on 61 crystals, our DFT code and VASP agreed within 0.05 eV on a centre and 1 point on a share nine times in ten, but another choice of orbitals often changes a share by 10 to 60% of itself, and typically moves a centre by 0.1 eV, or by 0.3 for an early metal's d and 0.7 for a metal's p."}, "notes": ["Our DFT code projects the states on free atoms' orbitals, made orthogonal by Löwdin's method, and our own script averages over energy, so counts and shares are approximate.", "A shell's centre is the mean energy of the middle 80% of its filled states, over all its element's atoms, and its marks are the means around their 10% and 90% points. Its count includes its share of the bonds, so a formally empty shell has one too.", "What a shell has below the lowest energy that is counted, as in the 2s bands of N, O and F, is left out, so its count can be short.", "Energies are from the Fermi level, and states are counted down to −12 eV, or −17 for Sn 5s. A shell may have gaps between its marks, so its centre is a mean and needn't be a level. Weight in a distant band can pull a mark far out, and the centre too.", "Densities of states are of both spins, and are converged to about 5%, except beside narrow peaks and in dips. Those at the Fermi level are averaged over about 0.1 eV, so beside a steep edge they take in its tail.", "The rest of the states lies in shells that aren't named, such as most elements' outer s, or in no orbital, as between the atoms. Most metals' empty p shells aren't projected on, so their neighbours' counts and shares take in part of that weight.", "The d shell of La is wide enough to take in part of the neighbours' states, so its weight in the filled states and at the Fermi level can be too high.", "The f shell of La is empty in the free atom, so its count is mixed in from other states, and its weight in the filled states and at the Fermi level depends much on the projection.", "These states are calculated without spin–orbit coupling, which would split Sn 5p."], "caution": "The crystal's structure or ground state is in some doubt; see the notes after the results.", "structure": {"cell": {"a": 9.457, "c": 6.806}, "sites": [["La", "4d", "1/3", "2/3", 0], ["La", "6g", 0.2219, 0, 0.25], ["Sn", "6g", 0.6017, 0, 0.25], ["O", "2b", 0, 0, 0]], "relaxed_in": "r²SCAN", "starting_structure": "a guess, made by putting other elements into a known structure and scaling its cell"}, "values": {"filled_shells": {"La 5d": {"electrons_per_atom": 1.9, "centre_eV": -1.96, "lower_mark_eV": -6.0, "upper_mark_eV": -0.4}, "La 4f": {"electrons_per_atom": 0.1, "centre_eV": -1.58, "lower_mark_eV": -5.1, "upper_mark_eV": -0.4}, "Sn 5s": {"electrons_per_atom": 1.4, "centre_eV": -6.93, "lower_mark_eV": -7.4, "upper_mark_eV": -5.7}, "Sn 5p": {"electrons_per_atom": 2.9, "centre_eV": -1.58, "lower_mark_eV": -2.6, "upper_mark_eV": -0.6}, "O 2p": {"electrons_per_atom": 4.8, "centre_eV": -4.74, "lower_mark_eV": -5.0, "upper_mark_eV": -4.3}}, "states_at_the_fermi_level_per_eV_per_atom": 0.47, "mean_states_per_eV_per_atom_in_ranges_from_the_fermi_level": {"−1.5 to 0 eV": 0.75, "−0.3 to 0 eV": 0.35, "0 to 0.3 eV": 0.68, "0 to 1.5 eV": 0.89}, "shares_at_the_fermi_level_percent": {"La 5d": 82, "Sn 5p": 7, "La 4f": 6, "O 2p": 1, "the rest": 4}, "states_at_the_fermi_level_per_eV_per_atom_of_its_element": {"La 5d": 0.69, "La 4f": 0.051, "Sn 5s": 0.005, "Sn 5p": 0.095, "O 2p": 0.029}}, "ground_state": {"method": "r²SCAN", "program": "our DFT code", "energy_above_hull_meV_per_atom": 42, "magnetic_order": "none"}, "notes_on_the_results": {"notes": ["Within 1.5 eV of the Fermi level the density of states, per eV and atom and averaged over about 0.1 eV, is highest (2.14) at the upper end of that range. Within 1.5 eV of the Fermi level it is lowest (0.24) at −0.30 eV.", "The remaining notes are on the crystal's structure and ground state.", "The crystal lies 42 meV per atom above another structure of this formula, one built by analogy with a form of Ce₅Pb₃O, in space group I4/mcm."]}, "run_times": {"this_property": ["Our DFT code, r²SCAN single point with density of states (18 atoms, 5×5×5 k-mesh, 640-point k-mesh for the density of states): 42 s on 16 vCPUs (AMD EPYC)."]}}